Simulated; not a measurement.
{"material": "R-3m GaGeTe(0001) on Pnma YAlO₃(110)", "family": "junctions of semiconductors and insulators", "design": {"substrate": "YAlO3", "film": "GaGeTe", "fit": 1}, "method": "One abrupt interface between two stoichiometric slabs in vacuum, at 0 K, with the film strained to the substrate. Indices are on the axes of each space group's standard setting. Each crystal was relaxed beforehand in r²SCAN+rVV10 in VASP. The learned potential PET-MAD ranked its faces and endings, and with D3 chose the arrangement, and but for magnetic metals and some other magnets set the film's thinning and inner displacements and each slab's far face, which DFT holds as they are. r²SCAN+rVV10 in our DFT code (PAW, 480 eV, dipole correction) relaxed up to 6 Å on each side of the interface, and the same atoms of each slab alone, for up to three pairs of endings. The values are those of the pair with the highest work of separation less the cost of its two cuts, which is the potential's less what the bare slabs gain in DFT. Band edges are those of the unstrained bulk crystals in HSE06, plus any spin–orbit shift from r²SCAN in VASP, lined up by the atoms' potentials in each slab's middle, and followed to the interface along any field there.", "check_against_measurements": {"summary": "The valence offsets were compared with published measurements on 103 pairs, whatever face was measured, and the conduction offsets on 40, many of them derived from measured gaps. They were 0.91 and 0.93 eV off (root mean square). Half of the valence offsets were within 0.38 eV, but 19 missed by over 1 eV, and the worst by 3.9 eV. Sorted afterwards, those with a face that is said to be made neutral by a partly filled plane, or with a warning of a field, did no better than predicting no change, and those with a gap of over 6 eV were about 1.2 eV off. The work and the dipole are unchecked. About a fifth of the library was added after this comparison: most of its magnets, ordered alloys and semimetals, every crystal of over 24 atoms, and those with Pr, Nd or a noble gas.", "properties": {"valence offset": {"bar": "missed, with a mean error in a change of 0.92 eV, against a bar of 0.35 and 1.76 for predicting no change", "least_change_taken_as_resolved": "0.95 eV"}, "conduction offset": {"bar": "missed, with a mean error in a change of 0.70 eV, against a bar of 0.35 and 1.42 for predicting no change", "least_change_taken_as_resolved": "0.95 eV"}}}, "known_limit": "Our DFT code often warns that a k-mesh, which is shifted off Γ, lacks the crystal's symmetry. For 107 bulk crystals with that warning, the HSE06 gaps were within 0.1 eV of VASP's. Its effect on the slabs is untested.", "warnings": ["Spin–orbit coupling may close or invert GaGeTe's gap, which these edges don't allow for, so they may be out by a few tenths of an eV.", "Nothing tests how far the two crystals would react in time, or whether this interface could be grown. Other faces, endings or oxygen contents can give very different values."], "caution": "Some of these results are doubtful; see the notes after them.", "substrate": {"formula": "YAlO3", "space_group": "Pnma", "lattice_lengths_A": [5.308, 7.359, 5.168], "face": "(110)", "cells_in_the_ending": 1, "outer_planes_before_relaxing": "O₂, YO at 0.4 Å, Al₂ at 1.2 Å, YO₂ at 2.0 Å (the cut goes through a plane of YO₅, and leaves it partly filled, with O₂)", "on_the_relaxed_bare_face": "each element's outermost atom lies at a depth of 0.0 Å for O, 0.2 Å for Y and 1.1 Å for Al", "hse06_gap_eV": 7.36, "r2scan_rvv10_gap_without_spin_orbit_coupling_eV": 6.24, "spin_orbit_coupling_included": true, "bare_ionisation_energy_eV": 7.78, "bare_electron_affinity_eV": 0.42}, "film": {"formula": "GaGeTe", "space_group": "R-3m", "lattice_lengths_A": [4.054, 4.054, 35.182], "face": "(0001)", "cells_in_the_ending": 1, "outer_planes_before_relaxing": "Te, Ga at 1.3 Å", "on_the_relaxed_bare_face": "each element's outermost atom lies at a depth of 0.0 Å for Te, 1.3 Å for Ga and 3.7 Å for Ge", "note": "The lattice lengths are the unstrained crystal's, and the bare levels the strained film's.", "hse06_gap_eV": 0.8, "r2scan_rvv10_gap_without_spin_orbit_coupling_eV": 0.51, "spin_orbit_coupling_included": true, "bare_ionisation_energy_eV": 4.5, "bare_electron_affinity_eV": 3.7}, "fit": "7 cells of GaGeTe(0001) on 2 of YAlO₃(110), with [5-4-10] along [001], in 93.8 Å² and 264 atoms; the film is strained by −2.3% and −3.6% in the plane and +1.8% along its normal", "values": {"valence_offset_eV": 3.15, "conduction_offset_eV": -3.4, "work_of_separation_J_per_m2": 0.33, "shortest_distance_across_A": 3.2, "interface_dipole_eV": -0.12, "alignment": "straddling (type I), with the lower conduction edge in GaGeTe and the higher valence edge in GaGeTe"}, "standard_errors": {"work_of_separation_J_per_m2": 0.01, "valence_offset_eV": 0.06, "conduction_offset_eV": 0.06, "interface_dipole_eV": 0.15, "shortest_distance_across_A": 0.05}, "definitions": {"valence_offset_eV": "The film's valence edge less the substrate's.", "conduction_offset_eV": "The film's conduction edge less the substrate's.", "work_of_separation_J_per_m2": "The energy to part the interface into two relaxed slabs, with the film still strained.", "shortest_distance_across_A": "The shortest distance between an atom of the substrate and one of the film.", "interface_dipole_eV": "How far joining raises the film's levels against the substrate's, from where a common vacuum level puts them.", "standard_errors": "Rough allowances for tied endings, a field in a slab, charge in r²SCAN's bands or a semimetal's gap on the k-mesh. They aren't statistical, and leave out the method's own error."}, "search": ["the learned potential PET-MAD, with D3's dispersion, relaxed 64 placings of 2 pairs of endings, and has a work of separation of 0.36 J/m² for this one", "YAlO₃ ends, before relaxing and in one cell of its face, in O₂, YO at 0.4 Å, Al₂ at 1.2 Å, YO₂ at 2.0 Å (the cut goes through a plane of YO₅, and leaves it partly filled, with O₂)", "GaGeTe ends, before relaxing and in one cell of its face, in Te, Ga at 1.3 Å"], "other_endings": ["in the same DFT with YAlO₃ ending in YO, O₂ at 0.5 Å, Al₂ at 1.3 Å, YO₂ at 2.1 Å (the cut goes through a plane of Y₂O₄, and leaves it partly filled, with YO₂), which ranks 0.02 J/m² behind: valence offset +3.04 eV, conduction offset −3.51 eV, dipole +0.17 eV and work of separation 0.36 J/m², with a bare ionisation energy of 7.37 eV for YAlO₃ and Te–O nearest across (its joined cell's furthest atom, of O, moved 1.12 Å)", "another pair of endings ties with the first, in this ranking or in the potential's alone, so its values could have come first"], "bonding": "shortest distance across 3.20 Å (Te–Y, the film's atom first); contacts within 1.17 times their covalent radii and 0.7 Å of both atoms' shortest: Te–Y 2.1 per nm² at 3.20–3.30 Å", "structure": {"cell_A": [[-10.336, 0.0, 0.0], [-5.168, -9.073, 0.0], [0.0, 0.0, 56.0]], "symbols": "O O Y O Al Al O Y O O O O Y O Al Al O Y O O O O Y O Al Al O Y O O O O Y O Al Al O Y O O O O Y O Al Al O Y O O O O Y O Al Al O Y O O O O Y O Al Al O Y O O O O Y O Al Al O Y O O O O Y O Al Al O Y O O O O Y O Al Al O Y O O O O Y O Al Al O Y O O O O Y O Al Al O Y O O O O Y O Al Al O Y O O O O Y O Al Al O Y O O O O Y O Al Al O Y O O O O Y O Al Al O Y O O O O Y O Al Al O Y O O O O Y O Al Al O Y O O Te Ga Ge Ge Ga Te Te Ga Ge Ge Ga Te Te Ga Ge Ge Ga Te Te Ga Ge Ge Ga Te Te Ga Ge Ge Ga Te Te Ga Ge Ge Ga Te Te Ga Ge Ge Ga Te Te Ga Ge Ge Ga Te Te Ga Ge Ge Ga Te Te Ga Ge Ge Ga Te Te Ga Ge Ge Ga Te Te Ga Ge Ge Ga Te Te Ga Ge Ge Ga Te Te Ga Ge Ge Ga Te", "substrate_atoms": 180, "positions_from_the_learned_potential_A": [[-8.19, -2.53, 6.87], [-6.03, -0.74, 7.08], [-5.12, -2.72, 7.08], [-6.15, -4.77, 7.1], [-10.29, -5.63, 8.18], [-7.55, -1.29, 7.96], [-8.96, -6.73, 8.42], [-10.33, -8.65, 8.75], [-9.73, -4.12, 8.95], [-6.6, -2.41, 9.06], [-9.23, -1.51, 9.03], [-7.38, -8.84, 9.07], [-7.56, -4.38, 8.99], [-6.28, -6.39, 9.31], [-7.82, -7.27, 9.99], [-10.27, -2.73, 10.11], [-9.3, -8.15, 10.76], [-7.81, -1.06, 10.94], [-8.21, -5.68, 10.93], [-6.19, -3.94, 11.13], [-8.8, -3.06, 11.21], [-5.6, -1.3, 11.25], [-5.25, -5.96, 11.4], [-6.71, -7.91, 11.5], [-10.34, -8.83, 12.21], [-7.75, -4.28, 12.16], [-8.82, -0.66, 12.92], [-10.28, -2.64, 13.07], [-9.91, -7.27, 13.2], [-6.69, -5.47, 13.29], [-9.27, -4.68, 13.3], [-7.32, -2.87, 13.38], [-7.69, -7.5, 13.52], [-6.23, -0.41, 13.67], [-7.75, -1.31, 14.37], [-10.34, -5.85, 14.37], [-9.27, -2.21, 15.07], [-7.81, -4.19, 15.22], [-8.18, -8.83, 15.35], [-6.23, -7.02, 15.44], [-8.82, -6.23, 15.45], [-5.6, -4.42, 15.54], [-5.23, -9.05, 15.67], [-6.69, -1.96, 15.82], [-10.34, -2.86, 16.52], [-7.75, -7.4, 16.52], [-8.82, -3.77, 17.22], [-10.28, -5.75, 17.37], [-9.91, -1.31, 17.51], [-6.69, -8.57, 17.59], [-9.27, -7.78, 17.6], [-7.32, -5.97, 17.69], [-7.69, -1.53, 17.82], [-6.23, -3.51, 17.97], [-7.75, -4.42, 18.67], [-10.34, -8.95, 18.67], [-9.27, -5.32, 19.38], [-7.81, -7.3, 19.53], [-8.18, -2.86, 19.66], [-6.23, -1.05, 19.75], [-8.82, -0.26, 19.75], [-5.6, -7.53, 19.84], [-5.23, -3.08, 19.97], [-6.69, -5.06, 20.12], [-10.33, -5.97, 20.83], [-7.75, -1.45, 20.89], [-8.79, -6.89, 21.53], [-10.27, -8.84, 21.64], [-9.92, -4.42, 21.79], [-6.69, -2.67, 21.83], [-9.33, -1.79, 21.89], [-7.3, -0.05, 22.12], [-7.71, -4.66, 22.08], [-6.21, -6.65, 22.28], [-7.69, -7.52, 23.04], [-10.41, -2.99, 22.92], [-9.22, -8.4, 23.73], [-7.92, -1.35, 24.15], [-8.15, -5.94, 23.96], [-6.29, -4.23, 24.01], [-8.91, -3.3, 23.94], [-5.74, -1.59, 24.08], [-5.17, -6.15, 24.28], [-6.56, -8.05, 24.63], [-5.19, -0.09, 24.86], [-7.95, -4.39, 25.04], [-9.35, -0.91, 25.95], [-10.39, -2.97, 25.99], [-9.44, -4.94, 25.96], [-7.34, -3.04, 26.05], [-3.02, -2.53, 6.87], [-0.86, -0.74, 7.08], [-10.29, -2.72, 7.08], [-11.32, -4.77, 7.1], [-5.12, -5.63, 8.18], [-2.38, -1.29, 7.96], [-14.12, -6.73, 8.42], [-5.16, -8.65, 8.75], [-4.56, -4.12, 8.95], [-1.43, -2.41, 9.06], [-4.06, -1.51, 9.03], [-12.54, -8.84, 9.07], [-12.73, -4.38, 8.99], [-11.45, -6.39, 9.31], [-12.99, -7.27, 9.99], [-5.1, -2.73, 10.11], [-14.47, -8.15, 10.76], [-2.65, -1.06, 10.94], [-13.38, -5.68, 10.93], [-11.36, -3.94, 11.13], [-3.64, -3.06, 11.21], [-10.77, -1.3, 11.25], [-10.41, -5.96, 11.4], [-11.88, -7.91, 11.5], [-5.17, -8.83, 12.21], [-2.59, -4.28, 12.16], [-3.65, -0.66, 12.92], [-5.11, -2.64, 13.07], [-4.74, -7.27, 13.2], [-11.85, -5.47, 13.29], [-4.1, -4.68, 13.3], [-2.15, -2.87, 13.38], [-12.86, -7.5, 13.52], [-1.07, -0.41, 13.67], [-2.58, -1.31, 14.37], [-5.17, -5.85, 14.37], [-4.1, -2.21, 15.07], [-2.64, -4.19, 15.22], [-13.35, -8.83, 15.35], [-11.4, -7.02, 15.44], [-3.65, -6.23, 15.45], [-10.77, -4.42, 15.54], [-10.4, -9.05, 15.67], [-1.52, -1.96, 15.82], [-5.17, -2.86, 16.52], [-12.92, -7.4, 16.52], [-3.65, -3.77, 17.22], [-5.11, -5.75, 17.37], [-4.74, -1.31, 17.51], [-11.85, -8.57, 17.59], [-14.44, -7.78, 17.6], [-12.49, -5.97, 17.69], [-2.52, -1.53, 17.82], [-11.4, -3.51, 17.97], [-2.58, -4.42, 18.67], [-5.17, -8.95, 18.67], [-4.1, -5.32, 19.38], [-12.98, -7.3, 19.53], [-3.01, -2.86, 19.66], [-1.07, -1.05, 19.75], [-3.65, -0.26, 19.75], [-10.77, -7.53, 19.84], [-10.4, -3.08, 19.97], [-11.85, -5.06, 20.12], [-5.16, -5.97, 20.83], [-2.58, -1.44, 20.87], [-13.96, -6.89, 21.54], [-5.08, -8.84, 21.64], [-4.73, -4.43, 21.8], [-1.55, -2.66, 21.85], [-4.14, -1.79, 21.91], [-2.13, -0.04, 22.11], [-12.85, -4.67, 22.1], [-11.36, -6.66, 22.3], [-12.85, -7.54, 23.05], [-5.24, -3.0, 22.93], [-14.4, -8.4, 23.74], [-2.77, -1.36, 24.01], [-13.29, -5.96, 23.98], [-11.44, -4.22, 24.01], [-3.74, -3.33, 23.98], [-10.94, -1.59, 24.1], [-10.35, -6.14, 24.33], [-11.71, -8.08, 24.66], [-0.06, -0.07, 24.86], [-2.79, -4.44, 25.07], [-4.14, -0.96, 25.92], [-5.19, -2.98, 25.98], [-4.32, -4.99, 25.95], [-2.16, -3.21, 26.16], [-8.35, -2.58, 49.13], [-6.13, -3.01, 47.82], [-6.13, -3.02, 45.4], [-6.86, -0.86, 44.54], [-6.86, -0.86, 42.12], [-4.64, -1.3, 40.8], [-6.88, -0.85, 37.18], [-12.77, -7.77, 35.86], [-4.65, -1.29, 33.44], [-6.13, -3.02, 32.61], [-6.16, -3.02, 30.21], [-6.82, -0.88, 28.82], [-12.78, -7.76, 49.13], [-10.56, -8.2, 47.82], [-10.56, -8.2, 45.4], [-11.29, -6.05, 44.54], [-11.29, -6.04, 42.12], [-9.07, -6.48, 40.8], [-11.31, -6.04, 37.18], [-12.04, -3.88, 35.86], [-9.08, -6.48, 33.44], [-10.55, -8.21, 32.56], [-10.52, -8.21, 30.11], [-11.28, -6.06, 28.76], [-4.66, -1.28, 49.13], [-2.44, -1.72, 47.82], [-2.44, -1.72, 45.4], [-8.34, -8.64, 44.54], [-8.34, -8.64, 42.12], [-0.95, -0.0, 40.8], [-8.35, -8.63, 37.18], [-9.08, -6.47, 35.86], [-6.13, -9.07, 33.44], [-2.43, -1.72, 32.6], [-2.49, -1.65, 30.19], [-8.29, -8.62, 28.78], [-9.09, -6.47, 49.13], [-6.87, -6.9, 47.82], [-6.87, -6.91, 45.4], [-7.6, -4.75, 44.54], [-7.6, -4.75, 42.12], [-5.38, -5.19, 40.8], [-7.62, -4.74, 37.18], [-8.34, -2.59, 35.86], [-5.39, -5.18, 33.44], [-6.85, -6.92, 32.58], [-6.83, -6.94, 30.16], [-7.57, -4.78, 28.89], [-6.14, -9.06, 49.13], [-9.08, -0.42, 47.82], [-9.08, -0.43, 45.4], [-4.64, -7.34, 44.54], [-4.65, -7.34, 42.12], [-12.76, -7.78, 40.8], [-4.66, -7.33, 37.18], [-5.39, -5.18, 35.86], [-12.77, -7.77, 33.44], [-9.07, -0.43, 32.57], [-9.02, -0.35, 30.15], [-4.64, -7.36, 28.75], [-5.4, -5.17, 49.13], [-13.51, -5.61, 47.82], [-13.51, -5.61, 45.4], [-3.91, -3.46, 44.54], [-3.91, -3.45, 42.12], [-12.02, -3.89, 40.8], [-3.92, -3.44, 37.18], [-4.65, -1.29, 35.86], [-12.03, -3.88, 33.44], [-13.5, -5.62, 32.56], [-13.49, -5.69, 30.12], [-3.91, -3.44, 28.97], [-12.04, -3.87, 49.13], [-9.82, -4.31, 47.82], [-9.82, -4.32, 45.4], [-10.55, -2.16, 44.54], [-10.55, -2.16, 42.12], [-8.33, -2.59, 40.8], [-10.57, -2.15, 37.18], [-6.13, -9.07, 35.86], [-8.34, -2.59, 33.44], [-9.81, -4.33, 32.6], [-9.8, -4.42, 30.19], [-10.53, -2.18, 29.06]], "relaxed_positions_A": [[-8.19, -2.53, 6.87], [-6.03, -0.74, 7.08], [-5.12, -2.72, 7.08], [-6.15, -4.77, 7.1], [-10.29, -5.63, 8.18], [-7.55, -1.29, 7.96], [-8.96, -6.73, 8.42], [-10.33, -8.65, 8.75], [-9.73, -4.12, 8.95], [-6.6, -2.41, 9.06], [-9.23, -1.51, 9.03], [-7.38, -8.84, 9.07], [-7.56, -4.38, 8.99], [-6.28, -6.39, 9.31], [-7.82, -7.27, 9.99], [-10.27, -2.73, 10.11], [-9.3, -8.15, 10.76], [-7.81, -1.06, 10.94], [-8.21, -5.68, 10.93], [-6.19, -3.94, 11.13], [-8.8, -3.06, 11.21], [-5.6, -1.3, 11.25], [-5.25, -5.96, 11.4], [-6.71, -7.91, 11.5], [-10.34, -8.83, 12.21], [-7.75, -4.28, 12.16], [-8.82, -0.66, 12.92], [-10.28, -2.64, 13.07], [-9.91, -7.27, 13.2], [-6.69, -5.47, 13.29], [-9.27, -4.68, 13.3], [-7.32, -2.87, 13.38], [-7.69, -7.5, 13.52], [-6.23, -0.41, 13.67], [-7.75, -1.31, 14.37], [-10.34, -5.85, 14.37], [-9.27, -2.21, 15.07], [-7.81, -4.19, 15.22], [-8.18, -8.83, 15.35], [-6.23, -7.02, 15.44], [-8.82, -6.23, 15.45], [-5.6, -4.42, 15.54], [-5.23, -9.05, 15.67], [-6.69, -1.96, 15.82], [-10.34, -2.86, 16.52], [-7.75, -7.4, 16.52], [-8.82, -3.77, 17.22], [-10.28, -5.75, 17.37], [-9.91, -1.31, 17.51], [-6.69, -8.57, 17.59], [-9.27, -7.78, 17.6], [-7.32, -5.97, 17.69], [-7.69, -1.53, 17.82], [-6.23, -3.51, 17.97], [-7.75, -4.42, 18.67], [-10.34, -8.95, 18.67], [-9.27, -5.32, 19.38], [-7.81, -7.3, 19.53], [-8.18, -2.86, 19.66], [-6.23, -1.05, 19.75], [-8.82, -0.26, 19.75], [-5.6, -7.53, 19.84], [-5.23, -3.08, 19.97], [-6.69, -5.06, 20.12], [-10.33, -5.97, 20.83], [-7.75, -1.45, 20.89], [-8.8, -6.89, 21.54], [-10.27, -8.84, 21.64], [-9.92, -4.43, 21.8], [-6.69, -2.67, 21.83], [-9.33, -1.79, 21.89], [-7.3, -0.05, 22.12], [-7.71, -4.66, 22.08], [-6.21, -6.65, 22.27], [-7.69, -7.52, 23.04], [-10.41, -2.99, 22.93], [-9.22, -8.4, 23.72], [-7.92, -1.35, 24.15], [-8.14, -5.94, 23.96], [-6.29, -4.22, 24.0], [-8.91, -3.31, 23.94], [-5.74, -1.58, 24.07], [-5.17, -6.16, 24.26], [-6.55, -8.05, 24.6], [-5.19, -0.09, 24.85], [-7.94, -4.39, 25.04], [-9.37, -0.92, 25.95], [-10.39, -2.99, 25.98], [-9.43, -4.95, 25.95], [-7.34, -3.05, 26.05], [-3.02, -2.53, 6.87], [-0.86, -0.74, 7.08], [-10.29, -2.72, 7.08], [-11.32, -4.77, 7.1], [-5.12, -5.63, 8.18], [-2.38, -1.29, 7.96], [-14.12, -6.73, 8.42], [-5.16, -8.65, 8.75], [-4.56, -4.12, 8.95], [-1.43, -2.41, 9.06], [-4.06, -1.51, 9.03], [-12.54, -8.84, 9.07], [-12.73, -4.38, 8.99], [-11.45, -6.39, 9.31], [-12.99, -7.27, 9.99], [-5.1, -2.73, 10.11], [-14.47, -8.15, 10.76], [-2.65, -1.06, 10.94], [-13.38, -5.68, 10.93], [-11.36, -3.94, 11.13], [-3.64, -3.06, 11.21], [-10.77, -1.3, 11.25], [-10.41, -5.96, 11.4], [-11.88, -7.91, 11.5], [-5.17, -8.83, 12.21], [-2.59, -4.28, 12.16], [-3.65, -0.66, 12.92], [-5.11, -2.64, 13.07], [-4.74, -7.27, 13.2], [-11.85, -5.47, 13.29], [-4.1, -4.68, 13.3], [-2.15, -2.87, 13.38], [-12.86, -7.5, 13.52], [-1.07, -0.41, 13.67], [-2.58, -1.31, 14.37], [-5.17, -5.85, 14.37], [-4.1, -2.21, 15.07], [-2.64, -4.19, 15.22], [-13.35, -8.83, 15.35], [-11.4, -7.02, 15.44], [-3.65, -6.23, 15.45], [-10.77, -4.42, 15.54], [-10.4, -9.05, 15.67], [-1.52, -1.96, 15.82], [-5.17, -2.86, 16.52], [-12.92, -7.4, 16.52], [-3.65, -3.77, 17.22], [-5.11, -5.75, 17.37], [-4.74, -1.31, 17.51], [-11.85, -8.57, 17.59], [-14.44, -7.78, 17.6], [-12.49, -5.97, 17.69], [-2.52, -1.53, 17.82], [-11.4, -3.51, 17.97], [-2.58, -4.42, 18.67], [-5.17, -8.95, 18.67], [-4.1, -5.32, 19.38], [-12.98, -7.3, 19.53], [-3.01, -2.86, 19.66], [-1.07, -1.05, 19.75], [-3.65, -0.26, 19.75], [-10.77, -7.53, 19.84], [-10.4, -3.08, 19.97], [-11.85, -5.06, 20.12], [-5.16, -5.97, 20.83], [-2.58, -1.44, 20.86], [-13.97, -6.89, 21.55], [-5.09, -8.84, 21.64], [-4.73, -4.43, 21.81], [-1.55, -2.65, 21.85], [-4.13, -1.79, 21.91], [-2.13, -0.04, 22.1], [-12.85, -4.68, 22.1], [-11.37, -6.66, 22.29], [-12.85, -7.54, 23.06], [-5.24, -3.0, 22.93], [-14.39, -8.41, 23.74], [-2.77, -1.35, 23.98], [-13.28, -5.97, 23.98], [-11.45, -4.22, 24.01], [-3.73, -3.33, 23.98], [-10.95, -1.59, 24.09], [-10.34, -6.14, 24.3], [-11.7, -8.08, 24.64], [-0.06, -0.08, 24.86], [-2.79, -4.45, 25.08], [-4.14, -0.96, 25.92], [-5.18, -2.98, 25.98], [-4.34, -4.99, 25.94], [-2.14, -3.27, 26.21], [-8.36, -2.58, 49.17], [-6.13, -3.02, 47.85], [-6.13, -3.03, 45.44], [-6.86, -0.87, 44.57], [-6.87, -0.87, 42.16], [-4.64, -1.3, 40.84], [-6.88, -0.86, 37.22], [-12.78, -7.78, 35.9], [-4.66, -1.3, 33.48], [-6.13, -3.03, 32.66], [-6.16, -3.03, 30.25], [-6.83, -0.89, 28.86], [-12.79, -7.77, 49.17], [-10.56, -8.21, 47.85], [-10.56, -8.21, 45.44], [-11.29, -6.05, 44.57], [-11.3, -6.05, 42.16], [-9.07, -6.49, 40.84], [-11.31, -6.04, 37.22], [-12.04, -3.89, 35.9], [-9.09, -6.48, 33.48], [-10.55, -8.22, 32.62], [-10.53, -8.23, 30.18], [-11.29, -6.08, 28.85], [-4.67, -1.29, 49.17], [-2.44, -1.72, 47.85], [-2.44, -1.73, 45.44], [-8.34, -8.65, 44.57], [-8.34, -8.64, 42.16], [-0.95, -0.01, 40.84], [-8.36, -8.63, 37.22], [-9.09, -6.48, 35.9], [-6.13, -9.07, 33.48], [-2.44, -1.73, 32.65], [-2.49, -1.67, 30.24], [-8.3, -8.64, 28.84], [-9.1, -6.47, 49.17], [-6.87, -6.91, 47.85], [-6.87, -6.91, 45.44], [-7.6, -4.76, 44.57], [-7.6, -4.75, 42.16], [-5.38, -5.19, 40.84], [-7.62, -4.75, 37.22], [-8.35, -2.59, 35.9], [-5.39, -5.19, 33.48], [-6.86, -6.93, 32.64], [-6.85, -6.94, 30.22], [-7.57, -4.79, 28.91], [-6.14, -9.06, 49.17], [-9.09, -0.43, 47.85], [-9.09, -0.43, 45.44], [-4.65, -7.35, 44.57], [-4.65, -7.35, 42.16], [-12.76, -7.78, 40.84], [-4.67, -7.34, 37.22], [-5.39, -5.18, 35.9], [-12.78, -7.78, 33.48], [-9.07, -0.44, 32.63], [-9.02, -0.38, 30.2], [-4.65, -7.37, 28.83], [-5.4, -5.18, 49.17], [-13.52, -5.61, 47.85], [-13.52, -5.62, 45.44], [-3.91, -3.46, 44.57], [-3.91, -3.46, 42.16], [-12.02, -3.9, 40.84], [-3.93, -3.45, 37.22], [-4.66, -1.3, 35.9], [-12.04, -3.89, 33.48], [-13.51, -5.63, 32.62], [-13.51, -5.68, 30.19], [-3.92, -3.46, 28.99], [-12.05, -3.88, 49.17], [-9.82, -4.32, 47.85], [-9.82, -4.32, 45.44], [-10.55, -2.17, 44.57], [-10.56, -2.16, 42.16], [-8.33, -2.6, 40.84], [-10.57, -2.15, 37.22], [-6.13, -9.07, 35.9], [-8.35, -2.59, 33.48], [-9.81, -4.34, 32.65], [-9.79, -4.42, 30.23], [-10.54, -2.19, 29.08]], "largest_force_eV_per_A": 0.028}, "notes_on_the_results": {"warnings": ["YAlO₃'s bare levels, and so the dipole, are those of its partly filled plane, and may be far from a real surface's. So may the line-up, where the crystals hardly bond."]}, "run_times": ["structure search with the learned potential PET-MAD and D3 (264 atoms): 1,259 s on 16 vCPUs (AMD EPYC).", "r²SCAN+rVV10 potentials and edges of a bulk crystal in our DFT code, 2 runs (6 to 20 atoms): 5 to 11 s each on 16 vCPUs (AMD EPYC).", "HSE06 band edges of a bulk crystal in our DFT code, 2 runs (6 to 20 atoms): 8 to 15 s each on 16 vCPUs (AMD EPYC).", "r²SCAN+rVV10 relaxation of a slab in our DFT code, 5 runs (84 to 264 atoms): 102 to 1,327 s each on 16 vCPUs (AMD EPYC, Intel Xeon).", "r²SCAN+rVV10 single point of a slab in our DFT code, 2 runs (264 atoms): 542 to 806 s each on 60 vCPUs (Intel Xeon).", "r²SCAN+rVV10 single point of a slab in our DFT code, 3 runs (84 to 180 atoms): 164 to 217 s each on 16 vCPUs (AMD EPYC)."]}